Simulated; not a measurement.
{"formula": "Fr2LiTlBr6", "space_group": "Fm-3m", "property": "orbital make-up of the electronic states", "method": {"name": "r²SCAN+rVV10, with Löwdin's projections of the states", "program": "our DFT code", "known_error": "In our tests on 61 crystals, our DFT code and VASP agreed within 0.05 eV on a centre and 1 point on a share nine times in ten, but another choice of orbitals often changes a share by 10 to 60% of itself, and typically moves a centre by 0.1 eV, or by 0.3 for an early metal's d and 0.7 for a metal's p."}, "notes": ["Our DFT code projects the states on free atoms' orbitals, made orthogonal by Löwdin's method, and our own script averages over energy, so counts and shares are approximate.", "A shell's centre is the mean energy of the middle 80% of its filled states, over all its element's atoms, and its marks are the means around their 10% and 90% points. Its count includes its share of the bonds, so a formally empty shell has one too.", "Energies are from the valence-band top, and states are counted down to −17 eV. A shell may have gaps between its marks, so its centre is a mean and needn't be a level. Weight in a distant band can pull a mark far out, and the centre too.", "The shares of the highest filled and the lowest empty state are means over any states that are degenerate with them. Those within 0.3 eV can differ, since a flatter band nearby can outweigh that state.", "The rest of the states lies in shells that aren't named, such as most elements' outer s, or in no orbital, as between the atoms. Most metals' empty p shells aren't projected on, so their neighbours' counts and shares take in part of that weight.", "These states are calculated without spin–orbit coupling, which would split Br 4p and Tl 6p.", "The remaining notes are on the crystal's structure and ground state.", "Nearly all the compounds of Fr from which the hull is built are copies of like elements' compounds, so a missing competing phase is likelier than usual."], "caution": "The crystal's structure or ground state is in some doubt; see the notes after the results.", "values": {"filled_shells": {"Tl 6s": {"electrons_per_atom": 1.1, "centre_eV": -5.69, "lower_mark_eV": -10.7, "upper_mark_eV": -5.3}, "Tl 6p": {"electrons_per_atom": 1.4, "centre_eV": null, "lower_mark_eV": null, "upper_mark_eV": -1.8}, "Br 4p": {"electrons_per_atom": 5.5, "centre_eV": -1.08, "lower_mark_eV": -3.0, "upper_mark_eV": -0.3}}, "shares_within_0.3_eV_of_the_valence_band_top_percent": {"Br 4p": 98, "the rest": 1}, "shares_within_0.3_eV_of_the_conduction_band_bottom_percent": {"Br 4p": 41, "Tl 6s": 41, "the rest": 18}, "shares_of_the_highest_filled_state_percent": {"Br 4p": 100}, "shares_of_the_lowest_empty_state_percent": {"Tl 6s": 42, "Br 4p": 35, "the rest": 22}}, "structure": {"cell": {"a": 10.98}, "sites": [["Fr", "8c", 0.25, 0.25, 0.25], ["Li", "4a", 0, 0, 0], ["Tl", "4b", 0.5, 0.5, 0.5], ["Br", "24e", 0.249, 0, 0]], "relaxed_in": "r²SCAN+rVV10", "starting_structure": "a guess, made by putting other elements into another crystal's structure, with its cell estimated from like compounds, by learned potentials and a fit to DFT's volumes"}, "ground_state": {"method": "r²SCAN+rVV10", "program": "our DFT code", "energy_above_hull_meV_per_atom": 3, "magnetic_order": "none"}, "notes_on_the_results": {"notes": ["Part of Tl 6p lies far down, among the s bands, which pull its lower mark down to −13.5 eV, and can pull its centre too, which comes out at −6.11 eV, so neither is given as a value.", "The remaining notes are on the crystal's structure and ground state.", "At its size, the gap in r²SCAN+rVV10 is typically 20 to 40% too narrow, by our tests, and can be under half the real one."]}, "run_times": {"this_property": ["Our DFT code, r²SCAN+rVV10 single point with density of states (10 atoms, 5×5×5 k-mesh, 9×9×9 k-mesh for the density of states): 12 s on 16 vCPUs (Intel Xeon)."]}}